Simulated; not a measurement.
{"series": "Thermal ALD on CoSi₂(111) with Si2Cl6 and then H2", "what_changes": "the metal's precursor", "about": "These values are gathered from the members' own records, and the series may have further members that aren't given here. A pair of members is compared in the methods that have both. The methods disagree on it if two put it in opposite orders, each by more than any stated margin, and it's otherwise too close to tell if one is within that margin. Signs are counted likewise. A percentage is null where the mean size is within the margin. Agreement between methods doesn't show that they're right.", "quantities": [{"quantity": "the lowest temperature at which the precursor by itself goes on depositing its metal, or a carbide, nitride, oxide or phosphide of it, in K", "methods_and_checks": ["Our own mean-field simulations of thermal ALD on one face of the film, every 25 °C from 50 to 650 °C, with rate constants from plane-wave DFT: rev-vdW-DF2's structures and vibrations, and each functional's single points. Doses are 10 Pa of the precursor for 2 s and 100 Pa of each co-reactant for 10 s. optB88-vdW is close kin to rev-vdW-DF2, and RPBE has no dispersion, which can give a molecule a false barrier to landing. The model has only the film's own surface and buries free carbon only where a quantity says so, so it can miss the decomposition that ends a real window. It assumes that by-products never return, so that an uphill cycle can run, that a dose of Si or B limits itself, and that just one layer of a compound film can react in a cycle, and mixes freely. It also assumes that H and a co-reactant's own species don't crowd the precursor's, though in DFT's layers they do. Many windows rest on that, so a note gives rev-vdW-DF2's value with shared crowding where it differs. Each cycle has its own list of steps, whose choice can change a carbon-bearing precursor's growth hundreds of times, and decide whether there is any. A full layer can jam, since a step's products need their whole size in it, which can give a false lack of growth. Growth can be very sensitive to those sizes: making one residue 7% smaller cut one cycle's a hundredfold, and giving fragments that differ only in H their own sizes, in place of one, moved some onsets by over 200 K, in several functionals alike. Growth counts as the film's where it's near its composition, the precursor doesn't go on depositing with its residues, and no one foreign solid stays favoured, with over one atom a nm² of its foreign elements on the face, through all the doses (in unlimited growth, the precursor's) of the last cycle, or of most of the last ones where they swing. One usually is after some dose, so a real film may be impure. Growth doesn't count as self-limited where a longer dose of the precursor, or of a co-reactant with Al or Zn, was found to raise the deposit steeply, to several layers. All four functionals put every checked deposition from a halide, a carbonyl or RuO4 too far uphill, by about half of its enthalpy's mean size, so a lack of growth, or etching, may be false even where they agree. This model missed our pass mark against published processes (70% of each outcome right, and temperatures within 50 K, better than guessing their median and 75% in order). So did an earlier version, whose cases guided its changes. It ran at its own doses, on flat faces, and is fitted to no case, but wasn't built blind to any. Growth counted, self-limited or not, at any temperature that the paper tried, unless one foreign solid stayed favoured. The figures are rev-vdW-DF2's. Its new cases are too few for a pass. Of 6 processes that grew the metal, it grew it in 3, but all of those are just old cases with one more dose. In 6 that grew an oxide or a nitride, it grew no metal, but nothing else either. For 7 precursors, its temperatures of decomposition were a mean 219 K from the published ones (42% of the absolute temperature; +162 K with its sign), or 120 K (23%; +40 K) if their carbon can become graphite, against 85 K for guessing their median. Many of the published ones are only upper bounds, and one is disputed. On the old cases, which are no test of the changes, it grew the metal in 19 of the 24 that did (RPBE in 4, and rev-vdW-DF2 in 2 if every adsorbate crowds every other), and wrongly in 3 of the 11 that didn't. It was off by 78 K (16%; +58 K) in 18 lowest reported temperatures of growth, against 47 K for guessing, and by 267 K (50%; +255 K) in 8 of decomposition, or 126 K (24%; +37 K) with graphite, against 86 K. Temperatures outside 50 to 650 °C count as those ends, and without graphite 9 of the 15 precursors didn't decompose below 650 °C. Most of the processes that grew the metal burn the ligands of Ru, Rh or Ir, and none confirms the model's growth from a chloride, or of a silicide or an aluminide. The model also missed our pass mark on published processes for Co, Cu, Ni, Pt, W and four nitrides, with no silicide or aluminide among them. They were listed beforehand, but the model was then changed after runs on closely related cycles, and a few weren't calculated. In rev-vdW-DF2 it grew the metal in 13 of 15 that did (7 if every adsorbate crowds every other, and 4 in RPBE), though two of those were only a Cu precursor's own decomposition. The count stayed at 13 until more of nitrogen's steps were added, which made it 14, but that came after these results had been seen, so the gain is no test. It grew the metal in just 2 of 12 more that had been set aside as poorer tests. It grew a conducting nitride in 2 of 10 that did, and only from 450 °C. Of 28 that gave an oxide, another nitride or nothing, it wrongly grew the conductor in 11 (4 with that crowding), and nothing in 14. With O₂ or O₃ as the only co-reactant, all 12 processes of Co, Cu, Ni and W really gave oxides, but it gave the metal in 7. It was off by a mean 122 K (23% of the absolute temperature; +89 K with its sign) in 11 lowest reported temperatures of growth, most of all on the nitrides, against 79 K for guessing their median. In 11 temperatures of decomposition, many only bounds and none on Cu or Ni, it was off by 264 K (51%; +264 K), or 135 K (26%; +84 K) with graphite, against 66 K. Those figures count as 650 °C the 2 that didn't grow below that, and the 7 that didn't decompose (1 with graphite)."], "members": [{"member": "Co(CH2CHCH2)(CO)3", "note": "No temperature can be given in RPBE. With shared crowding, 548 K. Any metal from the precursor by itself grows at this compound face's rates, though it would soon cover the face, so such growth may be false. The precursor's carbon has no sink in the model's main runs, so any that stays shuts the face, and limits the growth by assumption. A lack of deposition by the precursor alone, or a window's upper end, is therefore no sign that it's stable. In the other limit, if its carbon can also become graphite with no barrier, which may be too easy, the precursor alone first goes on depositing at 250 °C in rev-vdW-DF2. Only bare C atoms and chains become graphite, so any other fragments can jam the face, and delay that by over 100 K.", "rev-vdW-DF2": 523.0, "r²SCAN+rVV10": 498.0, "optB88-vdW": 573.0}, {"member": "Co(CO)3(NO)", "note": "No temperature can be given in rev-vdW-DF2, r²SCAN+rVV10, optB88-vdW and RPBE. The precursor's carbon has no sink in the model's main runs, so any that stays shuts the face, and limits the growth by assumption. A lack of deposition by the precursor alone, or a window's upper end, is therefore no sign that it's stable. In the other limit, if its carbon can also become graphite with no barrier, which may be too easy, the precursor alone still stops up to 650 °C in rev-vdW-DF2. Other residues, or fragments that don't reach bare C, can still shut the face, so that is no sign of stability either. Near or below the simulated amounts of O*, DFT's layers rebuild the face or react, so their saturation is unsure, and a real face may go on reacting."}, {"member": "Co(EtCp)2", "note": "No temperature can be given in RPBE. With shared crowding, 698 K. Any metal from the precursor by itself grows at this compound face's rates, though it would soon cover the face, so such growth may be false. The precursor's carbon has no sink in the model's main runs, so any that stays shuts the face, and limits the growth by assumption. A lack of deposition by the precursor alone, or a window's upper end, is therefore no sign that it's stable. In the other limit, if its carbon can also become graphite with no barrier, which may be too easy, the precursor alone first goes on depositing at 350 °C in rev-vdW-DF2. Only bare C atoms and chains become graphite, so any other fragments can jam the face, and delay that by over 100 K.", "r²SCAN+rVV10": 873.0, "optB88-vdW": 648.0}, {"member": "Co(Me-amd)2", "note": "With shared crowding, 573 K. Any metal from the precursor by itself grows at this compound face's rates, though it would soon cover the face, so such growth may be false. As the precursor lands, a ligand already lets go of much of its hold on the metal, so its binding includes that, and its first barriers aren't those of the whole molecule. Whether a search finds such a form is partly chance, and can make similar precursors' binding differ by over 2 eV. The precursor's carbon has no sink in the model's main runs, so any that stays shuts the face, and limits the growth by assumption. A lack of deposition by the precursor alone, or a window's upper end, is therefore no sign that it's stable. In the other limit, if its carbon can also become graphite with no barrier, which may be too easy, the precursor alone first goes on depositing at 250 °C in rev-vdW-DF2. Only bare C atoms and chains become graphite, so any other fragments can jam the face, and delay that by over 100 K. Each functional takes free Co(Me-amd)2 at its own lowest spin, with 1 unpaired electron in rev-vdW-DF2, but 3 in r²SCAN+rVV10. On the face they all began from rev-vdW-DF2's spin, so one that favours another may bind it too weakly, by up to several tenths of an eV.", "rev-vdW-DF2": 523.0, "r²SCAN+rVV10": 448.0, "optB88-vdW": 548.0, "RPBE": 748.0}, {"member": "Co(acac)2", "note": "No temperature can be given in RPBE. With shared crowding, 773 K. Any metal from the precursor by itself grows at this compound face's rates, though it would soon cover the face, so such growth may be false. The precursor's carbon has no sink in the model's main runs, so any that stays shuts the face, and limits the growth by assumption. A lack of deposition by the precursor alone, or a window's upper end, is therefore no sign that it's stable. In the other limit, if its carbon can also become graphite with no barrier, which may be too easy, the precursor alone still stops up to 650 °C in rev-vdW-DF2. Other residues, or fragments that don't reach bare C, can still shut the face, so that is no sign of stability either. Each functional takes free Co(acac)2 at its own lowest spin, with 1 unpaired electron in rev-vdW-DF2, but 3 in r²SCAN+rVV10. On the face they all began from rev-vdW-DF2's spin, so one that favours another may bind it too weakly, by up to several tenths of an eV. Near or below the simulated amounts of O*, DFT's layers rebuild the face or react, so their saturation is unsure, and a real face may go on reacting.", "rev-vdW-DF2": 748.0, "r²SCAN+rVV10": 823.0, "optB88-vdW": 798.0}, {"member": "Co(acac)3", "note": "No temperature can be given in rev-vdW-DF2, r²SCAN+rVV10 and RPBE. Any metal from the precursor by itself grows at this compound face's rates, though it would soon cover the face, so such growth may be false. The precursor's carbon has no sink in the model's main runs, so any that stays shuts the face, and limits the growth by assumption. A lack of deposition by the precursor alone, or a window's upper end, is therefore no sign that it's stable. In the other limit, if its carbon can also become graphite with no barrier, which may be too easy, the precursor alone still stops up to 650 °C in rev-vdW-DF2. Other residues, or fragments that don't reach bare C, can still shut the face, so that is no sign of stability either.", "optB88-vdW": 798.0}, {"member": "Co(iPr-amd)2", "note": "No temperature can be given in RPBE. Any metal from the precursor by itself grows at this compound face's rates, though it would soon cover the face, so such growth may be false. As the precursor lands, a ligand already lets go of much of its hold on the metal, so its binding includes that, and its first barriers aren't those of the whole molecule. Whether a search finds such a form is partly chance, and can make similar precursors' binding differ by over 2 eV. The precursor's carbon has no sink in the model's main runs, so any that stays shuts the face, and limits the growth by assumption. A lack of deposition by the precursor alone, or a window's upper end, is therefore no sign that it's stable. In the other limit, if its carbon can also become graphite with no barrier, which may be too easy, the precursor alone first goes on depositing at 250 °C in rev-vdW-DF2. Only bare C atoms and chains become graphite, so any other fragments can jam the face, and delay that by over 100 K. Each functional takes free Co(iPr-amd)2 at its own lowest spin, with 1 unpaired electron in rev-vdW-DF2, but 3 in r²SCAN+rVV10 and 3 in RPBE. On the face they all began from rev-vdW-DF2's spin, so one that favours another may bind it too weakly, by up to several tenths of an eV. Near or below the simulated amounts of N*, DFT's layers rebuild the face or react, so their saturation is unsure, and a real face may go on reacting.", "rev-vdW-DF2": 523.0, "optB88-vdW": 548.0}, {"member": "Co(iPr-dad)2", "note": "No temperature can be given in rev-vdW-DF2, r²SCAN+rVV10 and RPBE. Any metal from the precursor by itself grows at this compound face's rates, though it would soon cover the face, so such growth may be false. The precursor's carbon has no sink in the model's main runs, so any that stays shuts the face, and limits the growth by assumption. A lack of deposition by the precursor alone, or a window's upper end, is therefore no sign that it's stable. In the other limit, if its carbon can also become graphite with no barrier, which may be too easy, the precursor alone still stops up to 650 °C in rev-vdW-DF2. Other residues, or fragments that don't reach bare C, can still shut the face, so that is no sign of stability either.", "optB88-vdW": 848.0}, {"member": "Co(tmeda)Cl2", "note": "No temperature can be given in rev-vdW-DF2, optB88-vdW and RPBE. With shared crowding, 773 K. Any metal from the precursor by itself grows at this compound face's rates, though it would soon cover the face, so such growth may be false. As the precursor lands, a ligand already lets go of much of its hold on the metal, so its binding includes that, and its first barriers aren't those of the whole molecule. Whether a search finds such a form is partly chance, and can make similar precursors' binding differ by over 2 eV. The precursor's carbon has no sink in the model's main runs, so any that stays shuts the face, and limits the growth by assumption. A lack of deposition by the precursor alone, or a window's upper end, is therefore no sign that it's stable. In the other limit, if its carbon can also become graphite with no barrier, which may be too easy, the precursor alone first goes on depositing at 450 °C in rev-vdW-DF2. Only bare C atoms and chains become graphite, so any other fragments can jam the face, and delay that by over 100 K. Near or below the simulated amounts of Cl*, DFT's layers rebuild the face or react, so their saturation is unsure, and a real face may go on reacting.", "r²SCAN+rVV10": 748.0}, {"member": "Co2(CO)8", "note": "Any metal from the precursor by itself grows at this compound face's rates, though it would soon cover the face, so such growth may be false. The precursor's carbon has no sink in the model's main runs, so any that stays shuts the face, and limits the growth by assumption. A lack of deposition by the precursor alone, or a window's upper end, is therefore no sign that it's stable. In the other limit, if its carbon can also become graphite with no barrier, which may be too easy, the precursor alone first goes on depositing at 275 °C in rev-vdW-DF2. Only bare C atoms and chains become graphite, so any other fragments can jam the face, and delay that by over 100 K.", "rev-vdW-DF2": 548.0, "r²SCAN+rVV10": 473.0, "optB88-vdW": 548.0, "RPBE": 548.0}, {"member": "CoCl2", "note": "None up to 923 K in r²SCAN+rVV10 and RPBE. For this halide the functionals may err downhill. rev-vdW-DF2's enthalpy of 1/2 [CoCl2]2(g) → Co(s) + Cl2(g) at 25 °C is 0.99 eV, 40% under ωB97M-V's 1.66 (which uses the metal's measured sublimation), and optB88-vdW's is near it. So their growth, above all by the precursor alone, may be false or begin too cold. Any metal from the precursor by itself grows at this compound face's rates, though it would soon cover the face, so such growth may be false. In rev-vdW-DF2 CoCl2's dose is over 10,000 times its vapour pressure at 50 to 225 °C, so it would probably just condense there. The model doesn't let it, so any growth there may be false. Near or below the simulated amounts of Cl*, DFT's layers rebuild the face or react, so their saturation is unsure, and a real face may go on reacting.", "rev-vdW-DF2": 523.0}, {"member": "CoCp(CO)2", "note": "No temperature can be given in RPBE. Any metal from the precursor by itself grows at this compound face's rates, though it would soon cover the face, so such growth may be false. The precursor's carbon has no sink in the model's main runs, so any that stays shuts the face, and limits the growth by assumption. A lack of deposition by the precursor alone, or a window's upper end, is therefore no sign that it's stable. In the other limit, if its carbon can also become graphite with no barrier, which may be too easy, the precursor alone first goes on depositing at 375 °C in rev-vdW-DF2. Only bare C atoms and chains become graphite, so any other fragments can jam the face, and delay that by over 100 K.", "rev-vdW-DF2": 823.0, "r²SCAN+rVV10": 798.0, "optB88-vdW": 848.0}, {"member": "CoH(PF3)4", "note": "None up to 923 K in r²SCAN+rVV10 and RPBE. With shared crowding, none. Any metal from the precursor by itself grows at this compound face's rates, though it would soon cover the face, so such growth may be false.", "rev-vdW-DF2": 873.0}]}, {"quantity": "the lowest temperature at which one dose of the precursor by itself leaves a C atom a nm² in broken ligands, in K", "methods_and_checks": ["Our own mean-field simulations of thermal ALD on one face of the film, every 25 °C from 50 to 650 °C, with rate constants from plane-wave DFT: rev-vdW-DF2's structures and vibrations, and each functional's single points. Doses are 10 Pa of the precursor for 2 s and 100 Pa of each co-reactant for 10 s. optB88-vdW is close kin to rev-vdW-DF2, and RPBE has no dispersion, which can give a molecule a false barrier to landing. The model has only the film's own surface and buries free carbon only where a quantity says so, so it can miss the decomposition that ends a real window. It assumes that by-products never return, so that an uphill cycle can run, that a dose of Si or B limits itself, and that just one layer of a compound film can react in a cycle, and mixes freely. It also assumes that H and a co-reactant's own species don't crowd the precursor's, though in DFT's layers they do. Many windows rest on that, so a note gives rev-vdW-DF2's value with shared crowding where it differs. Each cycle has its own list of steps, whose choice can change a carbon-bearing precursor's growth hundreds of times, and decide whether there is any. A full layer can jam, since a step's products need their whole size in it, which can give a false lack of growth. Growth can be very sensitive to those sizes: making one residue 7% smaller cut one cycle's a hundredfold, and giving fragments that differ only in H their own sizes, in place of one, moved some onsets by over 200 K, in several functionals alike. Growth counts as the film's where it's near its composition, the precursor doesn't go on depositing with its residues, and no one foreign solid stays favoured, with over one atom a nm² of its foreign elements on the face, through all the doses (in unlimited growth, the precursor's) of the last cycle, or of most of the last ones where they swing. One usually is after some dose, so a real film may be impure. Growth doesn't count as self-limited where a longer dose of the precursor, or of a co-reactant with Al or Zn, was found to raise the deposit steeply, to several layers. All four functionals put every checked deposition from a halide, a carbonyl or RuO4 too far uphill, by about half of its enthalpy's mean size, so a lack of growth, or etching, may be false even where they agree. This model missed our pass mark against published processes (70% of each outcome right, and temperatures within 50 K, better than guessing their median and 75% in order). So did an earlier version, whose cases guided its changes. It ran at its own doses, on flat faces, and is fitted to no case, but wasn't built blind to any. Growth counted, self-limited or not, at any temperature that the paper tried, unless one foreign solid stayed favoured. The figures are rev-vdW-DF2's. Its new cases are too few for a pass. Of 6 processes that grew the metal, it grew it in 3, but all of those are just old cases with one more dose. In 6 that grew an oxide or a nitride, it grew no metal, but nothing else either. For 7 precursors, its temperatures of decomposition were a mean 219 K from the published ones (42% of the absolute temperature; +162 K with its sign), or 120 K (23%; +40 K) if their carbon can become graphite, against 85 K for guessing their median. Many of the published ones are only upper bounds, and one is disputed. On the old cases, which are no test of the changes, it grew the metal in 19 of the 24 that did (RPBE in 4, and rev-vdW-DF2 in 2 if every adsorbate crowds every other), and wrongly in 3 of the 11 that didn't. It was off by 78 K (16%; +58 K) in 18 lowest reported temperatures of growth, against 47 K for guessing, and by 267 K (50%; +255 K) in 8 of decomposition, or 126 K (24%; +37 K) with graphite, against 86 K. Temperatures outside 50 to 650 °C count as those ends, and without graphite 9 of the 15 precursors didn't decompose below 650 °C. Most of the processes that grew the metal burn the ligands of Ru, Rh or Ir, and none confirms the model's growth from a chloride, or of a silicide or an aluminide. The model also missed our pass mark on published processes for Co, Cu, Ni, Pt, W and four nitrides, with no silicide or aluminide among them. They were listed beforehand, but the model was then changed after runs on closely related cycles, and a few weren't calculated. In rev-vdW-DF2 it grew the metal in 13 of 15 that did (7 if every adsorbate crowds every other, and 4 in RPBE), though two of those were only a Cu precursor's own decomposition. The count stayed at 13 until more of nitrogen's steps were added, which made it 14, but that came after these results had been seen, so the gain is no test. It grew the metal in just 2 of 12 more that had been set aside as poorer tests. It grew a conducting nitride in 2 of 10 that did, and only from 450 °C. Of 28 that gave an oxide, another nitride or nothing, it wrongly grew the conductor in 11 (4 with that crowding), and nothing in 14. With O₂ or O₃ as the only co-reactant, all 12 processes of Co, Cu, Ni and W really gave oxides, but it gave the metal in 7. It was off by a mean 122 K (23% of the absolute temperature; +89 K with its sign) in 11 lowest reported temperatures of growth, most of all on the nitrides, against 79 K for guessing their median. In 11 temperatures of decomposition, many only bounds and none on Cu or Ni, it was off by 264 K (51%; +264 K), or 135 K (26%; +84 K) with graphite, against 66 K. Those figures count as 650 °C the 2 that didn't grow below that, and the 7 that didn't decompose (1 with graphite)."], "members": [{"member": "Co(CH2CHCH2)(CO)3", "note": "None up to 923 K in RPBE. Perhaps lower in rev-vdW-DF2, r²SCAN+rVV10 and optB88-vdW. Any metal from the precursor by itself grows at this compound face's rates, though it would soon cover the face, so such growth may be false. The precursor's carbon has no sink in the model's main runs, so any that stays shuts the face, and limits the growth by assumption. A lack of deposition by the precursor alone, or a window's upper end, is therefore no sign that it's stable. In the other limit, if its carbon can also become graphite with no barrier, which may be too easy, the precursor alone first goes on depositing at 250 °C in rev-vdW-DF2. Only bare C atoms and chains become graphite, so any other fragments can jam the face, and delay that by over 100 K.", "rev-vdW-DF2": 323.0, "optB88-vdW": 323.0}, {"member": "Co(CO)3(NO)", "note": "None up to 923 K in rev-vdW-DF2, r²SCAN+rVV10, optB88-vdW and RPBE. The precursor's carbon has no sink in the model's main runs, so any that stays shuts the face, and limits the growth by assumption. A lack of deposition by the precursor alone, or a window's upper end, is therefore no sign that it's stable. In the other limit, if its carbon can also become graphite with no barrier, which may be too easy, the precursor alone still stops up to 650 °C in rev-vdW-DF2. Other residues, or fragments that don't reach bare C, can still shut the face, so that is no sign of stability either. Near or below the simulated amounts of O*, DFT's layers rebuild the face or react, so their saturation is unsure, and a real face may go on reacting."}, {"member": "Co(EtCp)2", "note": "None up to 923 K in RPBE. Any metal from the precursor by itself grows at this compound face's rates, though it would soon cover the face, so such growth may be false. The precursor's carbon has no sink in the model's main runs, so any that stays shuts the face, and limits the growth by assumption. A lack of deposition by the precursor alone, or a window's upper end, is therefore no sign that it's stable. In the other limit, if its carbon can also become graphite with no barrier, which may be too easy, the precursor alone first goes on depositing at 350 °C in rev-vdW-DF2. Only bare C atoms and chains become graphite, so any other fragments can jam the face, and delay that by over 100 K.", "rev-vdW-DF2": 398.0, "optB88-vdW": 423.0}, {"member": "Co(Me-amd)2", "note": "Perhaps lower in rev-vdW-DF2, r²SCAN+rVV10, optB88-vdW and RPBE. With shared crowding, 398 K. Any metal from the precursor by itself grows at this compound face's rates, though it would soon cover the face, so such growth may be false. As the precursor lands, a ligand already lets go of much of its hold on the metal, so its binding includes that, and its first barriers aren't those of the whole molecule. Whether a search finds such a form is partly chance, and can make similar precursors' binding differ by over 2 eV. The precursor's carbon has no sink in the model's main runs, so any that stays shuts the face, and limits the growth by assumption. A lack of deposition by the precursor alone, or a window's upper end, is therefore no sign that it's stable. In the other limit, if its carbon can also become graphite with no barrier, which may be too easy, the precursor alone first goes on depositing at 250 °C in rev-vdW-DF2. Only bare C atoms and chains become graphite, so any other fragments can jam the face, and delay that by over 100 K. Each functional takes free Co(Me-amd)2 at its own lowest spin, with 1 unpaired electron in rev-vdW-DF2, but 3 in r²SCAN+rVV10. On the face they all began from rev-vdW-DF2's spin, so one that favours another may bind it too weakly, by up to several tenths of an eV.", "rev-vdW-DF2": 323.0, "optB88-vdW": 323.0, "RPBE": 323.0}, {"member": "Co(acac)2", "note": "None up to 923 K in RPBE. Perhaps lower in rev-vdW-DF2, r²SCAN+rVV10 and optB88-vdW. Any metal from the precursor by itself grows at this compound face's rates, though it would soon cover the face, so such growth may be false. The precursor's carbon has no sink in the model's main runs, so any that stays shuts the face, and limits the growth by assumption. A lack of deposition by the precursor alone, or a window's upper end, is therefore no sign that it's stable. In the other limit, if its carbon can also become graphite with no barrier, which may be too easy, the precursor alone still stops up to 650 °C in rev-vdW-DF2. Other residues, or fragments that don't reach bare C, can still shut the face, so that is no sign of stability either. Each functional takes free Co(acac)2 at its own lowest spin, with 1 unpaired electron in rev-vdW-DF2, but 3 in r²SCAN+rVV10. On the face they all began from rev-vdW-DF2's spin, so one that favours another may bind it too weakly, by up to several tenths of an eV. Near or below the simulated amounts of O*, DFT's layers rebuild the face or react, so their saturation is unsure, and a real face may go on reacting.", "rev-vdW-DF2": 323.0, "optB88-vdW": 323.0}, {"member": "Co(acac)3", "note": "None up to 923 K in RPBE. Perhaps lower in rev-vdW-DF2, r²SCAN+rVV10 and optB88-vdW. Any metal from the precursor by itself grows at this compound face's rates, though it would soon cover the face, so such growth may be false. The precursor's carbon has no sink in the model's main runs, so any that stays shuts the face, and limits the growth by assumption. A lack of deposition by the precursor alone, or a window's upper end, is therefore no sign that it's stable. In the other limit, if its carbon can also become graphite with no barrier, which may be too easy, the precursor alone still stops up to 650 °C in rev-vdW-DF2. Other residues, or fragments that don't reach bare C, can still shut the face, so that is no sign of stability either.", "rev-vdW-DF2": 323.0, "optB88-vdW": 323.0}, {"member": "Co(iPr-amd)2", "note": "None up to 923 K in RPBE. Perhaps lower in rev-vdW-DF2, r²SCAN+rVV10 and optB88-vdW. Any metal from the precursor by itself grows at this compound face's rates, though it would soon cover the face, so such growth may be false. As the precursor lands, a ligand already lets go of much of its hold on the metal, so its binding includes that, and its first barriers aren't those of the whole molecule. Whether a search finds such a form is partly chance, and can make similar precursors' binding differ by over 2 eV. The precursor's carbon has no sink in the model's main runs, so any that stays shuts the face, and limits the growth by assumption. A lack of deposition by the precursor alone, or a window's upper end, is therefore no sign that it's stable. In the other limit, if its carbon can also become graphite with no barrier, which may be too easy, the precursor alone first goes on depositing at 250 °C in rev-vdW-DF2. Only bare C atoms and chains become graphite, so any other fragments can jam the face, and delay that by over 100 K. Each functional takes free Co(iPr-amd)2 at its own lowest spin, with 1 unpaired electron in rev-vdW-DF2, but 3 in r²SCAN+rVV10 and 3 in RPBE. On the face they all began from rev-vdW-DF2's spin, so one that favours another may bind it too weakly, by up to several tenths of an eV. Near or below the simulated amounts of N*, DFT's layers rebuild the face or react, so their saturation is unsure, and a real face may go on reacting.", "rev-vdW-DF2": 323.0, "optB88-vdW": 323.0}, {"member": "Co(iPr-dad)2", "note": "None up to 923 K in RPBE. Perhaps lower in rev-vdW-DF2, r²SCAN+rVV10 and optB88-vdW. Any metal from the precursor by itself grows at this compound face's rates, though it would soon cover the face, so such growth may be false. The precursor's carbon has no sink in the model's main runs, so any that stays shuts the face, and limits the growth by assumption. A lack of deposition by the precursor alone, or a window's upper end, is therefore no sign that it's stable. In the other limit, if its carbon can also become graphite with no barrier, which may be too easy, the precursor alone still stops up to 650 °C in rev-vdW-DF2. Other residues, or fragments that don't reach bare C, can still shut the face, so that is no sign of stability either.", "rev-vdW-DF2": 323.0, "optB88-vdW": 323.0}, {"member": "Co(tmeda)Cl2", "note": "None up to 923 K in r²SCAN+rVV10 and RPBE. With shared crowding, 773 K. Any metal from the precursor by itself grows at this compound face's rates, though it would soon cover the face, so such growth may be false. As the precursor lands, a ligand already lets go of much of its hold on the metal, so its binding includes that, and its first barriers aren't those of the whole molecule. Whether a search finds such a form is partly chance, and can make similar precursors' binding differ by over 2 eV. The precursor's carbon has no sink in the model's main runs, so any that stays shuts the face, and limits the growth by assumption. A lack of deposition by the precursor alone, or a window's upper end, is therefore no sign that it's stable. In the other limit, if its carbon can also become graphite with no barrier, which may be too easy, the precursor alone first goes on depositing at 450 °C in rev-vdW-DF2. Only bare C atoms and chains become graphite, so any other fragments can jam the face, and delay that by over 100 K. Near or below the simulated amounts of Cl*, DFT's layers rebuild the face or react, so their saturation is unsure, and a real face may go on reacting.", "rev-vdW-DF2": 748.0, "optB88-vdW": 823.0}, {"member": "Co2(CO)8", "note": "None up to 923 K in rev-vdW-DF2, r²SCAN+rVV10, optB88-vdW and RPBE. Any metal from the precursor by itself grows at this compound face's rates, though it would soon cover the face, so such growth may be false. The precursor's carbon has no sink in the model's main runs, so any that stays shuts the face, and limits the growth by assumption. A lack of deposition by the precursor alone, or a window's upper end, is therefore no sign that it's stable. In the other limit, if its carbon can also become graphite with no barrier, which may be too easy, the precursor alone first goes on depositing at 275 °C in rev-vdW-DF2. Only bare C atoms and chains become graphite, so any other fragments can jam the face, and delay that by over 100 K."}, {"member": "CoCp(CO)2", "note": "None up to 923 K in RPBE. Perhaps lower in rev-vdW-DF2, r²SCAN+rVV10 and optB88-vdW. Any metal from the precursor by itself grows at this compound face's rates, though it would soon cover the face, so such growth may be false. The precursor's carbon has no sink in the model's main runs, so any that stays shuts the face, and limits the growth by assumption. A lack of deposition by the precursor alone, or a window's upper end, is therefore no sign that it's stable. In the other limit, if its carbon can also become graphite with no barrier, which may be too easy, the precursor alone first goes on depositing at 375 °C in rev-vdW-DF2. Only bare C atoms and chains become graphite, so any other fragments can jam the face, and delay that by over 100 K.", "rev-vdW-DF2": 323.0, "optB88-vdW": 323.0}]}, {"quantity": "the lowest temperature at which the precursor by itself goes on depositing if its carbon can also become graphite with no barrier, in K", "methods_and_checks": ["Our own mean-field simulations of thermal ALD on one face of the film, every 25 °C from 50 to 650 °C, with rate constants from plane-wave DFT: rev-vdW-DF2's structures and vibrations, and each functional's single points. Doses are 10 Pa of the precursor for 2 s and 100 Pa of each co-reactant for 10 s. optB88-vdW is close kin to rev-vdW-DF2, and RPBE has no dispersion, which can give a molecule a false barrier to landing. The model has only the film's own surface and buries free carbon only where a quantity says so, so it can miss the decomposition that ends a real window. It assumes that by-products never return, so that an uphill cycle can run, that a dose of Si or B limits itself, and that just one layer of a compound film can react in a cycle, and mixes freely. It also assumes that H and a co-reactant's own species don't crowd the precursor's, though in DFT's layers they do. Many windows rest on that, so a note gives rev-vdW-DF2's value with shared crowding where it differs. Each cycle has its own list of steps, whose choice can change a carbon-bearing precursor's growth hundreds of times, and decide whether there is any. A full layer can jam, since a step's products need their whole size in it, which can give a false lack of growth. Growth can be very sensitive to those sizes: making one residue 7% smaller cut one cycle's a hundredfold, and giving fragments that differ only in H their own sizes, in place of one, moved some onsets by over 200 K, in several functionals alike. Growth counts as the film's where it's near its composition, the precursor doesn't go on depositing with its residues, and no one foreign solid stays favoured, with over one atom a nm² of its foreign elements on the face, through all the doses (in unlimited growth, the precursor's) of the last cycle, or of most of the last ones where they swing. One usually is after some dose, so a real film may be impure. Growth doesn't count as self-limited where a longer dose of the precursor, or of a co-reactant with Al or Zn, was found to raise the deposit steeply, to several layers. All four functionals put every checked deposition from a halide, a carbonyl or RuO4 too far uphill, by about half of its enthalpy's mean size, so a lack of growth, or etching, may be false even where they agree. This model missed our pass mark against published processes (70% of each outcome right, and temperatures within 50 K, better than guessing their median and 75% in order). So did an earlier version, whose cases guided its changes. It ran at its own doses, on flat faces, and is fitted to no case, but wasn't built blind to any. Growth counted, self-limited or not, at any temperature that the paper tried, unless one foreign solid stayed favoured. The figures are rev-vdW-DF2's. Its new cases are too few for a pass. Of 6 processes that grew the metal, it grew it in 3, but all of those are just old cases with one more dose. In 6 that grew an oxide or a nitride, it grew no metal, but nothing else either. For 7 precursors, its temperatures of decomposition were a mean 219 K from the published ones (42% of the absolute temperature; +162 K with its sign), or 120 K (23%; +40 K) if their carbon can become graphite, against 85 K for guessing their median. Many of the published ones are only upper bounds, and one is disputed. On the old cases, which are no test of the changes, it grew the metal in 19 of the 24 that did (RPBE in 4, and rev-vdW-DF2 in 2 if every adsorbate crowds every other), and wrongly in 3 of the 11 that didn't. It was off by 78 K (16%; +58 K) in 18 lowest reported temperatures of growth, against 47 K for guessing, and by 267 K (50%; +255 K) in 8 of decomposition, or 126 K (24%; +37 K) with graphite, against 86 K. Temperatures outside 50 to 650 °C count as those ends, and without graphite 9 of the 15 precursors didn't decompose below 650 °C. Most of the processes that grew the metal burn the ligands of Ru, Rh or Ir, and none confirms the model's growth from a chloride, or of a silicide or an aluminide. The model also missed our pass mark on published processes for Co, Cu, Ni, Pt, W and four nitrides, with no silicide or aluminide among them. They were listed beforehand, but the model was then changed after runs on closely related cycles, and a few weren't calculated. In rev-vdW-DF2 it grew the metal in 13 of 15 that did (7 if every adsorbate crowds every other, and 4 in RPBE), though two of those were only a Cu precursor's own decomposition. The count stayed at 13 until more of nitrogen's steps were added, which made it 14, but that came after these results had been seen, so the gain is no test. It grew the metal in just 2 of 12 more that had been set aside as poorer tests. It grew a conducting nitride in 2 of 10 that did, and only from 450 °C. Of 28 that gave an oxide, another nitride or nothing, it wrongly grew the conductor in 11 (4 with that crowding), and nothing in 14. With O₂ or O₃ as the only co-reactant, all 12 processes of Co, Cu, Ni and W really gave oxides, but it gave the metal in 7. It was off by a mean 122 K (23% of the absolute temperature; +89 K with its sign) in 11 lowest reported temperatures of growth, most of all on the nitrides, against 79 K for guessing their median. In 11 temperatures of decomposition, many only bounds and none on Cu or Ni, it was off by 264 K (51%; +264 K), or 135 K (26%; +84 K) with graphite, against 66 K. Those figures count as 650 °C the 2 that didn't grow below that, and the 7 that didn't decompose (1 with graphite)."], "members": [{"member": "Co(CH2CHCH2)(CO)3", "note": "No temperature can be given in RPBE. With shared crowding, 548 K. Any metal from the precursor by itself grows at this compound face's rates, though it would soon cover the face, so such growth may be false. The precursor's carbon has no sink in the model's main runs, so any that stays shuts the face, and limits the growth by assumption. A lack of deposition by the precursor alone, or a window's upper end, is therefore no sign that it's stable. In the other limit, if its carbon can also become graphite with no barrier, which may be too easy, the precursor alone first goes on depositing at 250 °C in rev-vdW-DF2. Only bare C atoms and chains become graphite, so any other fragments can jam the face, and delay that by over 100 K.", "rev-vdW-DF2": 523.0, "r²SCAN+rVV10": 498.0, "optB88-vdW": 573.0}, {"member": "Co(CO)3(NO)", "note": "No temperature can be given in rev-vdW-DF2, r²SCAN+rVV10, optB88-vdW and RPBE. The precursor's carbon has no sink in the model's main runs, so any that stays shuts the face, and limits the growth by assumption. A lack of deposition by the precursor alone, or a window's upper end, is therefore no sign that it's stable. In the other limit, if its carbon can also become graphite with no barrier, which may be too easy, the precursor alone still stops up to 650 °C in rev-vdW-DF2. Other residues, or fragments that don't reach bare C, can still shut the face, so that is no sign of stability either. Near or below the simulated amounts of O*, DFT's layers rebuild the face or react, so their saturation is unsure, and a real face may go on reacting."}, {"member": "Co(EtCp)2", "note": "No temperature can be given in RPBE. With shared crowding, none. Any metal from the precursor by itself grows at this compound face's rates, though it would soon cover the face, so such growth may be false. The precursor's carbon has no sink in the model's main runs, so any that stays shuts the face, and limits the growth by assumption. A lack of deposition by the precursor alone, or a window's upper end, is therefore no sign that it's stable. In the other limit, if its carbon can also become graphite with no barrier, which may be too easy, the precursor alone first goes on depositing at 350 °C in rev-vdW-DF2. Only bare C atoms and chains become graphite, so any other fragments can jam the face, and delay that by over 100 K.", "rev-vdW-DF2": 623.0, "r²SCAN+rVV10": 623.0, "optB88-vdW": 573.0}, {"member": "Co(Me-amd)2", "note": "With shared crowding, 573 K. Any metal from the precursor by itself grows at this compound face's rates, though it would soon cover the face, so such growth may be false. As the precursor lands, a ligand already lets go of much of its hold on the metal, so its binding includes that, and its first barriers aren't those of the whole molecule. Whether a search finds such a form is partly chance, and can make similar precursors' binding differ by over 2 eV. The precursor's carbon has no sink in the model's main runs, so any that stays shuts the face, and limits the growth by assumption. A lack of deposition by the precursor alone, or a window's upper end, is therefore no sign that it's stable. In the other limit, if its carbon can also become graphite with no barrier, which may be too easy, the precursor alone first goes on depositing at 250 °C in rev-vdW-DF2. Only bare C atoms and chains become graphite, so any other fragments can jam the face, and delay that by over 100 K. Each functional takes free Co(Me-amd)2 at its own lowest spin, with 1 unpaired electron in rev-vdW-DF2, but 3 in r²SCAN+rVV10. On the face they all began from rev-vdW-DF2's spin, so one that favours another may bind it too weakly, by up to several tenths of an eV.", "rev-vdW-DF2": 523.0, "r²SCAN+rVV10": 448.0, "optB88-vdW": 548.0, "RPBE": 748.0}, {"member": "Co(acac)2", "note": "No temperature can be given in rev-vdW-DF2, r²SCAN+rVV10, optB88-vdW and RPBE. With shared crowding, 798 K. Any metal from the precursor by itself grows at this compound face's rates, though it would soon cover the face, so such growth may be false. The precursor's carbon has no sink in the model's main runs, so any that stays shuts the face, and limits the growth by assumption. A lack of deposition by the precursor alone, or a window's upper end, is therefore no sign that it's stable. In the other limit, if its carbon can also become graphite with no barrier, which may be too easy, the precursor alone still stops up to 650 °C in rev-vdW-DF2. Other residues, or fragments that don't reach bare C, can still shut the face, so that is no sign of stability either. Each functional takes free Co(acac)2 at its own lowest spin, with 1 unpaired electron in rev-vdW-DF2, but 3 in r²SCAN+rVV10. On the face they all began from rev-vdW-DF2's spin, so one that favours another may bind it too weakly, by up to several tenths of an eV. Near or below the simulated amounts of O*, DFT's layers rebuild the face or react, so their saturation is unsure, and a real face may go on reacting."}, {"member": "Co(acac)3", "note": "No temperature can be given in rev-vdW-DF2, r²SCAN+rVV10, optB88-vdW and RPBE. Any metal from the precursor by itself grows at this compound face's rates, though it would soon cover the face, so such growth may be false. The precursor's carbon has no sink in the model's main runs, so any that stays shuts the face, and limits the growth by assumption. A lack of deposition by the precursor alone, or a window's upper end, is therefore no sign that it's stable. In the other limit, if its carbon can also become graphite with no barrier, which may be too easy, the precursor alone still stops up to 650 °C in rev-vdW-DF2. Other residues, or fragments that don't reach bare C, can still shut the face, so that is no sign of stability either."}, {"member": "Co(iPr-amd)2", "note": "No temperature can be given in RPBE. Any metal from the precursor by itself grows at this compound face's rates, though it would soon cover the face, so such growth may be false. As the precursor lands, a ligand already lets go of much of its hold on the metal, so its binding includes that, and its first barriers aren't those of the whole molecule. Whether a search finds such a form is partly chance, and can make similar precursors' binding differ by over 2 eV. The precursor's carbon has no sink in the model's main runs, so any that stays shuts the face, and limits the growth by assumption. A lack of deposition by the precursor alone, or a window's upper end, is therefore no sign that it's stable. In the other limit, if its carbon can also become graphite with no barrier, which may be too easy, the precursor alone first goes on depositing at 250 °C in rev-vdW-DF2. Only bare C atoms and chains become graphite, so any other fragments can jam the face, and delay that by over 100 K. Each functional takes free Co(iPr-amd)2 at its own lowest spin, with 1 unpaired electron in rev-vdW-DF2, but 3 in r²SCAN+rVV10 and 3 in RPBE. On the face they all began from rev-vdW-DF2's spin, so one that favours another may bind it too weakly, by up to several tenths of an eV. Near or below the simulated amounts of N*, DFT's layers rebuild the face or react, so their saturation is unsure, and a real face may go on reacting.", "rev-vdW-DF2": 523.0, "optB88-vdW": 548.0}, {"member": "Co(iPr-dad)2", "note": "No temperature can be given in rev-vdW-DF2, r²SCAN+rVV10 and RPBE. Any metal from the precursor by itself grows at this compound face's rates, though it would soon cover the face, so such growth may be false. The precursor's carbon has no sink in the model's main runs, so any that stays shuts the face, and limits the growth by assumption. A lack of deposition by the precursor alone, or a window's upper end, is therefore no sign that it's stable. In the other limit, if its carbon can also become graphite with no barrier, which may be too easy, the precursor alone still stops up to 650 °C in rev-vdW-DF2. Other residues, or fragments that don't reach bare C, can still shut the face, so that is no sign of stability either.", "optB88-vdW": 873.0}, {"member": "Co(tmeda)Cl2", "note": "Any metal from the precursor by itself grows at this compound face's rates, though it would soon cover the face, so such growth may be false. As the precursor lands, a ligand already lets go of much of its hold on the metal, so its binding includes that, and its first barriers aren't those of the whole molecule. Whether a search finds such a form is partly chance, and can make similar precursors' binding differ by over 2 eV. The precursor's carbon has no sink in the model's main runs, so any that stays shuts the face, and limits the growth by assumption. A lack of deposition by the precursor alone, or a window's upper end, is therefore no sign that it's stable. In the other limit, if its carbon can also become graphite with no barrier, which may be too easy, the precursor alone first goes on depositing at 450 °C in rev-vdW-DF2. Only bare C atoms and chains become graphite, so any other fragments can jam the face, and delay that by over 100 K. Near or below the simulated amounts of Cl*, DFT's layers rebuild the face or react, so their saturation is unsure, and a real face may go on reacting.", "r²SCAN+rVV10": 748.0, "optB88-vdW": 773.0, "RPBE": 798.0}, {"member": "Co2(CO)8", "note": "Any metal from the precursor by itself grows at this compound face's rates, though it would soon cover the face, so such growth may be false. The precursor's carbon has no sink in the model's main runs, so any that stays shuts the face, and limits the growth by assumption. A lack of deposition by the precursor alone, or a window's upper end, is therefore no sign that it's stable. In the other limit, if its carbon can also become graphite with no barrier, which may be too easy, the precursor alone first goes on depositing at 275 °C in rev-vdW-DF2. Only bare C atoms and chains become graphite, so any other fragments can jam the face, and delay that by over 100 K.", "rev-vdW-DF2": 548.0, "r²SCAN+rVV10": 473.0, "optB88-vdW": 548.0, "RPBE": 548.0}, {"member": "CoCp(CO)2", "note": "No temperature can be given in RPBE. With shared crowding, 673 K. Any metal from the precursor by itself grows at this compound face's rates, though it would soon cover the face, so such growth may be false. The precursor's carbon has no sink in the model's main runs, so any that stays shuts the face, and limits the growth by assumption. A lack of deposition by the precursor alone, or a window's upper end, is therefore no sign that it's stable. In the other limit, if its carbon can also become graphite with no barrier, which may be too easy, the precursor alone first goes on depositing at 375 °C in rev-vdW-DF2. Only bare C atoms and chains become graphite, so any other fragments can jam the face, and delay that by over 100 K.", "rev-vdW-DF2": 648.0, "r²SCAN+rVV10": 623.0, "optB88-vdW": 623.0}]}, {"quantity": "the width of the film's window of self-limited growth up to 400 °C, in K (25 for each temperature in it)", "methods_and_checks": ["Our own mean-field simulations of thermal ALD on one face of the film, every 25 °C from 50 to 650 °C, with rate constants from plane-wave DFT: rev-vdW-DF2's structures and vibrations, and each functional's single points. Doses are 10 Pa of the precursor for 2 s and 100 Pa of each co-reactant for 10 s. optB88-vdW is close kin to rev-vdW-DF2, and RPBE has no dispersion, which can give a molecule a false barrier to landing. The model has only the film's own surface and buries free carbon only where a quantity says so, so it can miss the decomposition that ends a real window. It assumes that by-products never return, so that an uphill cycle can run, that a dose of Si or B limits itself, and that just one layer of a compound film can react in a cycle, and mixes freely. It also assumes that H and a co-reactant's own species don't crowd the precursor's, though in DFT's layers they do. Many windows rest on that, so a note gives rev-vdW-DF2's value with shared crowding where it differs. Each cycle has its own list of steps, whose choice can change a carbon-bearing precursor's growth hundreds of times, and decide whether there is any. A full layer can jam, since a step's products need their whole size in it, which can give a false lack of growth. Growth can be very sensitive to those sizes: making one residue 7% smaller cut one cycle's a hundredfold, and giving fragments that differ only in H their own sizes, in place of one, moved some onsets by over 200 K, in several functionals alike. Growth counts as the film's where it's near its composition, the precursor doesn't go on depositing with its residues, and no one foreign solid stays favoured, with over one atom a nm² of its foreign elements on the face, through all the doses (in unlimited growth, the precursor's) of the last cycle, or of most of the last ones where they swing. One usually is after some dose, so a real film may be impure. Growth doesn't count as self-limited where a longer dose of the precursor, or of a co-reactant with Al or Zn, was found to raise the deposit steeply, to several layers. All four functionals put every checked deposition from a halide, a carbonyl or RuO4 too far uphill, by about half of its enthalpy's mean size, so a lack of growth, or etching, may be false even where they agree. This model missed our pass mark against published processes (70% of each outcome right, and temperatures within 50 K, better than guessing their median and 75% in order). So did an earlier version, whose cases guided its changes. It ran at its own doses, on flat faces, and is fitted to no case, but wasn't built blind to any. Growth counted, self-limited or not, at any temperature that the paper tried, unless one foreign solid stayed favoured. The figures are rev-vdW-DF2's. Its new cases are too few for a pass. Of 6 processes that grew the metal, it grew it in 3, but all of those are just old cases with one more dose. In 6 that grew an oxide or a nitride, it grew no metal, but nothing else either. For 7 precursors, its temperatures of decomposition were a mean 219 K from the published ones (42% of the absolute temperature; +162 K with its sign), or 120 K (23%; +40 K) if their carbon can become graphite, against 85 K for guessing their median. Many of the published ones are only upper bounds, and one is disputed. On the old cases, which are no test of the changes, it grew the metal in 19 of the 24 that did (RPBE in 4, and rev-vdW-DF2 in 2 if every adsorbate crowds every other), and wrongly in 3 of the 11 that didn't. It was off by 78 K (16%; +58 K) in 18 lowest reported temperatures of growth, against 47 K for guessing, and by 267 K (50%; +255 K) in 8 of decomposition, or 126 K (24%; +37 K) with graphite, against 86 K. Temperatures outside 50 to 650 °C count as those ends, and without graphite 9 of the 15 precursors didn't decompose below 650 °C. Most of the processes that grew the metal burn the ligands of Ru, Rh or Ir, and none confirms the model's growth from a chloride, or of a silicide or an aluminide. The model also missed our pass mark on published processes for Co, Cu, Ni, Pt, W and four nitrides, with no silicide or aluminide among them. They were listed beforehand, but the model was then changed after runs on closely related cycles, and a few weren't calculated. In rev-vdW-DF2 it grew the metal in 13 of 15 that did (7 if every adsorbate crowds every other, and 4 in RPBE), though two of those were only a Cu precursor's own decomposition. The count stayed at 13 until more of nitrogen's steps were added, which made it 14, but that came after these results had been seen, so the gain is no test. It grew the metal in just 2 of 12 more that had been set aside as poorer tests. It grew a conducting nitride in 2 of 10 that did, and only from 450 °C. Of 28 that gave an oxide, another nitride or nothing, it wrongly grew the conductor in 11 (4 with that crowding), and nothing in 14. With O₂ or O₃ as the only co-reactant, all 12 processes of Co, Cu, Ni and W really gave oxides, but it gave the metal in 7. It was off by a mean 122 K (23% of the absolute temperature; +89 K with its sign) in 11 lowest reported temperatures of growth, most of all on the nitrides, against 79 K for guessing their median. In 11 temperatures of decomposition, many only bounds and none on Cu or Ni, it was off by 264 K (51%; +264 K), or 135 K (26%; +84 K) with graphite, against 66 K. Those figures count as 650 °C the 2 that didn't grow below that, and the 7 that didn't decompose (1 with graphite)."], "members": [{"member": "Co(CH2CHCH2)(CO)3", "note": "Any metal from the precursor by itself grows at this compound face's rates, though it would soon cover the face, so such growth may be false. The precursor's carbon has no sink in the model's main runs, so any that stays shuts the face, and limits the growth by assumption. A lack of deposition by the precursor alone, or a window's upper end, is therefore no sign that it's stable. In the other limit, if its carbon can also become graphite with no barrier, which may be too easy, the precursor alone first goes on depositing at 250 °C in rev-vdW-DF2. Only bare C atoms and chains become graphite, so any other fragments can jam the face, and delay that by over 100 K.", "rev-vdW-DF2": 0.0, "r²SCAN+rVV10": 0.0, "optB88-vdW": 0.0, "RPBE": 0.0}, {"member": "Co(CO)3(NO)", "note": "The precursor's carbon has no sink in the model's main runs, so any that stays shuts the face, and limits the growth by assumption. A lack of deposition by the precursor alone, or a window's upper end, is therefore no sign that it's stable. In the other limit, if its carbon can also become graphite with no barrier, which may be too easy, the precursor alone still stops up to 650 °C in rev-vdW-DF2. Other residues, or fragments that don't reach bare C, can still shut the face, so that is no sign of stability either. Near or below the simulated amounts of O*, DFT's layers rebuild the face or react, so their saturation is unsure, and a real face may go on reacting.", "rev-vdW-DF2": 0.0, "r²SCAN+rVV10": 0.0, "optB88-vdW": 0.0, "RPBE": 0.0}, {"member": "Co(EtCp)2", "note": "Any metal from the precursor by itself grows at this compound face's rates, though it would soon cover the face, so such growth may be false. The precursor's carbon has no sink in the model's main runs, so any that stays shuts the face, and limits the growth by assumption. A lack of deposition by the precursor alone, or a window's upper end, is therefore no sign that it's stable. In the other limit, if its carbon can also become graphite with no barrier, which may be too easy, the precursor alone first goes on depositing at 350 °C in rev-vdW-DF2. Only bare C atoms and chains become graphite, so any other fragments can jam the face, and delay that by over 100 K. Growth counts as self-limited at 325 to 450 °C in optB88-vdW, though it's unlimited at a lower temperature. Only thresholds tell the two apart, so it may still rise in step with the dose.", "rev-vdW-DF2": 0.0, "r²SCAN+rVV10": 0.0, "optB88-vdW": 0.0, "RPBE": 0.0}, {"member": "Co(Me-amd)2", "note": "Any metal from the precursor by itself grows at this compound face's rates, though it would soon cover the face, so such growth may be false. As the precursor lands, a ligand already lets go of much of its hold on the metal, so its binding includes that, and its first barriers aren't those of the whole molecule. Whether a search finds such a form is partly chance, and can make similar precursors' binding differ by over 2 eV. The precursor's carbon has no sink in the model's main runs, so any that stays shuts the face, and limits the growth by assumption. A lack of deposition by the precursor alone, or a window's upper end, is therefore no sign that it's stable. In the other limit, if its carbon can also become graphite with no barrier, which may be too easy, the precursor alone first goes on depositing at 250 °C in rev-vdW-DF2. Only bare C atoms and chains become graphite, so any other fragments can jam the face, and delay that by over 100 K. Each functional takes free Co(Me-amd)2 at its own lowest spin, with 1 unpaired electron in rev-vdW-DF2, but 3 in r²SCAN+rVV10. On the face they all began from rev-vdW-DF2's spin, so one that favours another may bind it too weakly, by up to several tenths of an eV.", "rev-vdW-DF2": 0.0, "r²SCAN+rVV10": 0.0, "optB88-vdW": 0.0, "RPBE": 0.0}, {"member": "Co(acac)2", "note": "Any metal from the precursor by itself grows at this compound face's rates, though it would soon cover the face, so such growth may be false. The precursor's carbon has no sink in the model's main runs, so any that stays shuts the face, and limits the growth by assumption. A lack of deposition by the precursor alone, or a window's upper end, is therefore no sign that it's stable. In the other limit, if its carbon can also become graphite with no barrier, which may be too easy, the precursor alone still stops up to 650 °C in rev-vdW-DF2. Other residues, or fragments that don't reach bare C, can still shut the face, so that is no sign of stability either. Each functional takes free Co(acac)2 at its own lowest spin, with 1 unpaired electron in rev-vdW-DF2, but 3 in r²SCAN+rVV10. On the face they all began from rev-vdW-DF2's spin, so one that favours another may bind it too weakly, by up to several tenths of an eV. Near or below the simulated amounts of O*, DFT's layers rebuild the face or react, so their saturation is unsure, and a real face may go on reacting.", "rev-vdW-DF2": 0.0, "r²SCAN+rVV10": 0.0, "optB88-vdW": 0.0, "RPBE": 0.0}, {"member": "Co(acac)3", "note": "Any metal from the precursor by itself grows at this compound face's rates, though it would soon cover the face, so such growth may be false. The precursor's carbon has no sink in the model's main runs, so any that stays shuts the face, and limits the growth by assumption. A lack of deposition by the precursor alone, or a window's upper end, is therefore no sign that it's stable. In the other limit, if its carbon can also become graphite with no barrier, which may be too easy, the precursor alone still stops up to 650 °C in rev-vdW-DF2. Other residues, or fragments that don't reach bare C, can still shut the face, so that is no sign of stability either.", "rev-vdW-DF2": 0.0, "r²SCAN+rVV10": 0.0, "optB88-vdW": 0.0, "RPBE": 0.0}, {"member": "Co(iPr-amd)2", "note": "Any metal from the precursor by itself grows at this compound face's rates, though it would soon cover the face, so such growth may be false. As the precursor lands, a ligand already lets go of much of its hold on the metal, so its binding includes that, and its first barriers aren't those of the whole molecule. Whether a search finds such a form is partly chance, and can make similar precursors' binding differ by over 2 eV. The precursor's carbon has no sink in the model's main runs, so any that stays shuts the face, and limits the growth by assumption. A lack of deposition by the precursor alone, or a window's upper end, is therefore no sign that it's stable. In the other limit, if its carbon can also become graphite with no barrier, which may be too easy, the precursor alone first goes on depositing at 250 °C in rev-vdW-DF2. Only bare C atoms and chains become graphite, so any other fragments can jam the face, and delay that by over 100 K. Each functional takes free Co(iPr-amd)2 at its own lowest spin, with 1 unpaired electron in rev-vdW-DF2, but 3 in r²SCAN+rVV10 and 3 in RPBE. On the face they all began from rev-vdW-DF2's spin, so one that favours another may bind it too weakly, by up to several tenths of an eV. Growth counts as self-limited at 300 to 400 °C in rev-vdW-DF2; 325 to 450 °C in optB88-vdW, though it's unlimited at a lower temperature. Only thresholds tell the two apart, so it may still rise in step with the dose. Near or below the simulated amounts of N*, DFT's layers rebuild the face or react, so their saturation is unsure, and a real face may go on reacting.", "rev-vdW-DF2": 0.0, "r²SCAN+rVV10": 0.0, "optB88-vdW": 0.0, "RPBE": 0.0}, {"member": "Co(iPr-dad)2", "note": "Any metal from the precursor by itself grows at this compound face's rates, though it would soon cover the face, so such growth may be false. The precursor's carbon has no sink in the model's main runs, so any that stays shuts the face, and limits the growth by assumption. A lack of deposition by the precursor alone, or a window's upper end, is therefore no sign that it's stable. In the other limit, if its carbon can also become graphite with no barrier, which may be too easy, the precursor alone still stops up to 650 °C in rev-vdW-DF2. Other residues, or fragments that don't reach bare C, can still shut the face, so that is no sign of stability either. ", "rev-vdW-DF2": 0.0, "r²SCAN+rVV10": 0.0, "optB88-vdW": 0.0, "RPBE": 0.0}, {"member": "Co(tmeda)Cl2", "note": "Any metal from the precursor by itself grows at this compound face's rates, though it would soon cover the face, so such growth may be false. As the precursor lands, a ligand already lets go of much of its hold on the metal, so its binding includes that, and its first barriers aren't those of the whole molecule. Whether a search finds such a form is partly chance, and can make similar precursors' binding differ by over 2 eV. The precursor's carbon has no sink in the model's main runs, so any that stays shuts the face, and limits the growth by assumption. A lack of deposition by the precursor alone, or a window's upper end, is therefore no sign that it's stable. In the other limit, if its carbon can also become graphite with no barrier, which may be too easy, the precursor alone first goes on depositing at 450 °C in rev-vdW-DF2. Only bare C atoms and chains become graphite, so any other fragments can jam the face, and delay that by over 100 K. Near or below the simulated amounts of Cl*, DFT's layers rebuild the face or react, so their saturation is unsure, and a real face may go on reacting.", "rev-vdW-DF2": 0.0, "r²SCAN+rVV10": 0.0, "optB88-vdW": 0.0, "RPBE": 0.0}, {"member": "Co2(CO)8", "note": "Any metal from the precursor by itself grows at this compound face's rates, though it would soon cover the face, so such growth may be false. The precursor's carbon has no sink in the model's main runs, so any that stays shuts the face, and limits the growth by assumption. A lack of deposition by the precursor alone, or a window's upper end, is therefore no sign that it's stable. In the other limit, if its carbon can also become graphite with no barrier, which may be too easy, the precursor alone first goes on depositing at 275 °C in rev-vdW-DF2. Only bare C atoms and chains become graphite, so any other fragments can jam the face, and delay that by over 100 K.", "rev-vdW-DF2": 0.0, "r²SCAN+rVV10": 0.0, "optB88-vdW": 0.0, "RPBE": 0.0}, {"member": "CoCl2", "note": "For this halide the functionals may err downhill. rev-vdW-DF2's enthalpy of 1/2 [CoCl2]2(g) → Co(s) + Cl2(g) at 25 °C is 0.99 eV, 40% under ωB97M-V's 1.66 (which uses the metal's measured sublimation), and optB88-vdW's is near it. So their growth, above all by the precursor alone, may be false or begin too cold. Any metal from the precursor by itself grows at this compound face's rates, though it would soon cover the face, so such growth may be false. In rev-vdW-DF2 CoCl2's dose is over 10,000 times its vapour pressure at 50 to 225 °C, so it would probably just condense there. The model doesn't let it, so any growth there may be false. Near or below the simulated amounts of Cl*, DFT's layers rebuild the face or react, so their saturation is unsure, and a real face may go on reacting.", "rev-vdW-DF2": 0.0, "r²SCAN+rVV10": 0.0, "optB88-vdW": 0.0, "RPBE": 0.0}, {"member": "CoCp(CO)2", "note": "Any metal from the precursor by itself grows at this compound face's rates, though it would soon cover the face, so such growth may be false. The precursor's carbon has no sink in the model's main runs, so any that stays shuts the face, and limits the growth by assumption. A lack of deposition by the precursor alone, or a window's upper end, is therefore no sign that it's stable. In the other limit, if its carbon can also become graphite with no barrier, which may be too easy, the precursor alone first goes on depositing at 375 °C in rev-vdW-DF2. Only bare C atoms and chains become graphite, so any other fragments can jam the face, and delay that by over 100 K.", "rev-vdW-DF2": 0.0, "r²SCAN+rVV10": 0.0, "optB88-vdW": 0.0, "RPBE": 0.0}, {"member": "CoH(PF3)4", "note": "Any metal from the precursor by itself grows at this compound face's rates, though it would soon cover the face, so such growth may be false. Growth counts as self-limited at 425 to 600 °C in optB88-vdW, though it's unlimited at a lower temperature. Only thresholds tell the two apart, so it may still rise in step with the dose.", "rev-vdW-DF2": 0.0, "r²SCAN+rVV10": 0.0, "optB88-vdW": 0.0, "RPBE": 0.0}], "agreement": {"margin": 25.0, "all methods but RPBE": {"on_each_member's_sign": {"agree": 0, "disagree": 0, "too_close_to_tell": 13}, "on_each_pair's_order": {"agree": 0, "disagree": 0, "too_close_to_tell": 78}}, "all methods": {"on_each_member's_sign": {"agree": 0, "disagree": 0, "too_close_to_tell": 13}, "on_each_pair's_order": {"agree": 0, "disagree": 0, "too_close_to_tell": 78}}, "r²SCAN+rVV10 against rev-vdW-DF2": {"on_each_member's_sign": {"agree": 0, "disagree": 0, "too_close_to_tell": 13}, "on_each_pair's_order": {"agree": 0, "disagree": 0, "too_close_to_tell": 78}, "mean_difference": 0.0, "mean_absolute_difference_as_percent_of_the_mean_size": null, "mean_absolute_difference_in_changes_between_members_as_percent_of_their_mean_size": null}, "optB88-vdW against rev-vdW-DF2": {"on_each_member's_sign": {"agree": 0, "disagree": 0, "too_close_to_tell": 13}, "on_each_pair's_order": {"agree": 0, "disagree": 0, "too_close_to_tell": 78}, "mean_difference": 0.0, "mean_absolute_difference_as_percent_of_the_mean_size": null, "mean_absolute_difference_in_changes_between_members_as_percent_of_their_mean_size": null}, "RPBE against rev-vdW-DF2": {"on_each_member's_sign": {"agree": 0, "disagree": 0, "too_close_to_tell": 13}, "on_each_pair's_order": {"agree": 0, "disagree": 0, "too_close_to_tell": 78}, "mean_difference": 0.0, "mean_absolute_difference_as_percent_of_the_mean_size": null, "mean_absolute_difference_in_changes_between_members_as_percent_of_their_mean_size": null}}}]}